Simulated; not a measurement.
{"film": "amorphous Ga–Zn oxide (Ga:Zn = 2:1)", "defect": "one added Cl", "method": "Plane-wave PAW DFT in our DFT code, at the one k-point (¼, ¼, ¼) and at the film's own fixed lattice. r²SCAN found the structures, with the middle of a smooth cutoff at 330 eV in the searches and then at 540 eV. HSE06, DD-PBE0 and HISS are single points at those structures, at 510 eV. DD-PBE0 has 1/ε∞ = 0.313 of exact exchange, by the film's calculated ε∞, and HISS is a double range-separated hybrid. An even number of electrons was relaxed without spin, and then tested for a lower magnetic state in r²SCAN, but not in the hybrids. \"HSE06, relaxed\" is no single point, but has each structure converged again in HSE06. At each charge DFT relaxed starting structures about the site. Where a first round of those gave a form of the wanted sort, with an even number of electrons, a learned potential proposed more. The lowest form of that sort was taken, which needn't be the lowest in the cell. Where hops were searched, it then settled, step by step, into any lower minimum that it reaches with its charge kept, either over less than 0.2 eV or, if that minimum is no hop away, by a way no higher than its lowest hop. The film wasn't annealed about it. Only the ion Cl⁻ was searched, between the film's atoms or in the place of an O that it pushes out. The first starts lay within about 3.5 Å of the chosen O, and were followed wherever they relaxed to. A hop moves the defect by over 1.5 Å, or changes which anions are bonded to each other. It keeps its charge all the way, and in r²SCAN has a barrier back of at least 0.15 eV. Ways on which the charge leaves for a band weren't aimed at, and don't count. A move of under 2.5 Å counts only if the ion both loses a metal and gains one. Changing places with an O was hardly searched. A hop may only cross the void that it's in, and leaving that can take several times as much, so the lowest doesn't show how mobile it is. A hop's barrier is r²SCAN's highest saddle over the start, with no zero-point energy or correction for images. Where it has several, those within 0.1 eV of that one were tested too, and some lower ones, as where its prefactor is large. Its rate adds the waiting time over any of them that lengthens the wait by a quarter or more in some method. An untested one may still be the slowest. A rate is along that one way, and counts no time in any minimum but the start. A hop's end may fall further. A single hop may be undone, so these aren't the activation energies of diffusion. Rates are from harmonic transition-state theory with quantum modes and no thermal expansion, times Skodje and Truhlar's tunnelling factor for a parabolic barrier. A prefactor is one saddle's rate divided by exp(−barrier/kT), so it includes the zero-point energy, which the barrier leaves out. Every method's rate has r²SCAN's prefactor, in which any other mode within 15 cm⁻¹ of zero counts as 15. A hop is a site's lowest of its sort in r²SCAN, even where the defect would sooner ionise. A site has no value where none of that sort was converged, and may have none where its search suggests a lower one, so those that have one needn't be typical. Nor has it one in a method in which the hop is shallow, with a filled level at its start or a counted saddle over the conduction edge or within 0.3 eV of it. Of a site's hops that end with the same sort of bonds among anions, only the lowest counts, and none does where a lower way was left unjoined. Two sites that lead to one form and hop count once. Each quantity is over the sites that have it in all the methods shown, if there are at least four, and a method that lacks over a fifth of its sites isn't shown. Any groups are by the metals about the defect's anion at the start.", "film's_making": "The film is modelled by 8 cubic, periodic and stoichiometric cells of 168 atoms, with no surface and no hydrogen of their own. A learned potential cooled each from a melt, at 10 K/ps from 1,900 to 700 K, at no pressure. r²SCAN relaxed the cells to zero pressure, though a cube keeps a shear stress of about 1 GPa, and aged them: it put a vacancy (neutral, and +2) or a proton at each O, or a hydride beside each metal atom, relaxed, undid that and relaxed again, and kept any form that was over 0.04 eV lower with no O–O or metal–metal bond. A wider search can still find lower ones. A sputtered or ALD film isn't made so, and its structure may differ.", "known_errors": {"hops": "At 14 sites of seven such defects in two compositions, r²SCAN's search was repeated with about twice the starts and paths. Two, of F and Cl in an O's place, found lower starts and hadn't ended. Of the others' 14 lowest barriers, eight stayed within 0.05 eV, and six fell, by 3 to 23%, so a lower hop is often missed. Converged again in cells four times as large, in r²SCAN at the lower cutoff, 13 barriers moved by 0.06 eV (root mean square; 4% of their mean), and one of them by about 20%. Another, which moves 26 atoms, didn't converge there. At the same structures, 94 r²SCAN barriers, none of them O₂'s, differed in VASP by 0.05 eV (root mean square; 4% of their mean), and the oxide ion's by 9%. Against the RPA at the same structures, 131 barriers of F, Cl, N₂ and the oxide ion differed by 8% in r²SCAN, 4% in HSE06, 5% in DD-PBE0 and 14% in HISS (root mean squares, over their mean of 1.3 eV). These defects' prefactors weren't tested, and nor was the harmonic approximation."}, "lab_check": {"hops": "We know of no measured barrier or rate that is surely this defect's, so these values are unchecked."}, "density_g/cm³": 5.08, "sites": "8 in 8 cells, each an O that was chosen at random, apart from its cell's others", "of_which_are_in_a_lower_form_of_their_cell,_to_which_the_defect_led,_and_needn't_be_typical": 1, "sites_at_which_a_hop_was_found,_by_charge": {"−1": 8}, "the barrier of the lowest hop found at charge −1 (Cl moves to another place), in eV": {"sites": 8, "mean": {"r²SCAN": 1.24, "HSE06": 1.25, "DD-PBE0": 1.26, "HISS": 1.3, "HSE06, relaxed": 1.26}, "standard_deviation": {"r²SCAN": 0.27, "HSE06": 0.29, "DD-PBE0": 0.32, "HISS": 0.39, "HSE06, relaxed": 0.28}, "least": {"r²SCAN": 0.84, "HSE06": 0.87, "DD-PBE0": 0.8, "HISS": 0.63, "HSE06, relaxed": 0.87}, "most": {"r²SCAN": 1.7, "HSE06": 1.69, "DD-PBE0": 1.72, "HISS": 1.75, "HSE06, relaxed": 1.69}}, "log10 of the rate per second of the lowest hop found at charge −1 (Cl moves to another place), at 100 °C": {"sites": 8, "mean": {"r²SCAN": -4.3, "HSE06": -4.5, "DD-PBE0": -4.6, "HISS": -5.1, "HSE06, relaxed": -4.5}, "standard_deviation": {"r²SCAN": 3.2, "HSE06": 3.2, "DD-PBE0": 3.6, "HISS": 4.5, "HSE06, relaxed": 3.2}}, "log10 of the rate per second of the lowest hop found at charge −1 (Cl moves to another place), at 250 °C": {"sites": 8, "mean": {"r²SCAN": 0.5, "HSE06": 0.3, "DD-PBE0": 0.3, "HISS": -0.1, "HSE06, relaxed": 0.3}, "standard_deviation": {"r²SCAN": 2.2, "HSE06": 2.2, "DD-PBE0": 2.4, "HISS": 3.1, "HSE06, relaxed": 2.2}}, "log10 of the rate per second of the lowest hop found at charge −1 (Cl moves to another place), at 400 °C": {"sites": 8, "mean": {"r²SCAN": 3.1, "HSE06": 3.0, "DD-PBE0": 3.0, "HISS": 2.7, "HSE06, relaxed": 3.0}, "standard_deviation": {"r²SCAN": 1.7, "HSE06": 1.7, "DD-PBE0": 1.8, "HISS": 2.3, "HSE06, relaxed": 1.6}}}